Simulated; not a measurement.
{"material": "P4₂/mnm TaO₂(110) on Fd-3m Ge(100)", "family": "metals on semiconductors and insulators", "design": {"substrate": "Ge", "film": "TaO2", "fit": 1}, "method": "One abrupt interface between two stoichiometric slabs in vacuum, at 0 K, with the film strained to the substrate. Indices are on the axes of each space group's standard setting. Each crystal was relaxed beforehand in r²SCAN+rVV10 in VASP. The learned potential PET-MAD ranked its faces and endings, and with D3 chose the arrangement, and but for magnetic metals and some other magnets set the film's thinning and inner displacements and each slab's far face, which DFT holds as they are. r²SCAN+rVV10 in our DFT code (PAW, 480 eV, dipole correction) relaxed up to 6 Å on each side of the interface, and the same atoms of each slab alone, for up to three pairs of endings. The values are those of the pair with the highest work of separation less the cost of its two cuts, which is the potential's less what the bare slabs gain in DFT. Band edges are those of the unstrained bulk crystals in HSE06, plus any spin–orbit shift from r²SCAN in VASP, lined up by the atoms' potentials in each slab's middle, and followed to the interface along any field there.", "check_against_measurements": {"summary": "The barriers were compared with published measurements on 249 pairs, whatever face was measured and with a pair's two barriers related by its measured gap, and were 0.45 eV off for electrons and 0.53 for holes (root mean square), with the largest misses on wide gaps. Their differences between two substrates under one metal beat predicting none, though for electrons only narrowly without the gaps of over 5 eV, but those between two metals on one substrate didn't: they were 0.44 eV off against 0.38, though 70% of those measured at 0.2 eV or more had the right sign. The works were compared with those of 62 pairs, mostly from liquid drops on ceramics or glass and then raised by 28% (the median by which the solid metals' calculated surface energies exceed their liquids' measured surface tensions), and were 0.76 J/m² too high on average, most of all on nitrides, SiC and diamond, and their differences were worse than predicting none (1.04 against 0.54 J/m²). The dipole is unchecked. Where two metals' barriers were calculated to differ by 0.65 eV or more, the measured difference was typically a third of that, so a ranking of metals is the calculation's, and may not hold in real contacts. The 25 electron barriers that were calculated at 0.6 eV or less, with 1.5 eV or more for holes, were 0.5 eV too low on average. About a fifth of the library was added after this comparison: most of its magnets, ordered alloys and semimetals, every crystal of over 24 atoms, and those with Pr, Nd or a noble gas. Eleven electron barriers with those metals, seven of them Cr's, were then 0.77 eV off, or 0.43 without Cr on BN, which was 2.2 eV too low. Three more were stopped unfinished.", "properties": {"electron barrier": {"bar": "missed, with an error in a change of substrate of 0.63 eV, against a bar of 0.40 and 1.31 for predicting no change", "least_change_taken_as_resolved": "0.65 eV"}, "hole barrier": {"bar": "missed, with an error in a change of substrate of 0.80 eV, against a bar of 0.40 and 1.71 for predicting no change", "least_change_taken_as_resolved": "0.8 eV"}}, "failed": {"a barrier's change between two metals on one substrate": "an error of 0.44 eV, against a bar of 0.40 and 0.38 for predicting no change", "work of separation": "an error in a change of 1.04 J/m², against a bar of 0.45 and 0.54 for predicting no change"}}, "known_limit": "Against measurements of liquid metals on crystals with a gap, this method's works of separation did worse than predicting no change. They are those of ideal, clean faces, and can be many times the measured ones, above all on diamond, SiC and nitrides. Our DFT code often warns that a k-mesh, which is shifted off Γ, lacks the crystal's symmetry. For 107 bulk crystals with that warning, the HSE06 gaps were within 0.1 eV of VASP's. Its effect on the slabs is untested.", "warnings": ["Nothing tests how far the two crystals would react in time, or whether this interface could be grown. Other faces, endings or oxygen contents can give very different values."], "caution": "Some of these results are doubtful; see the notes after them.", "substrate": {"formula": "Ge", "space_group": "Fd-3m", "lattice_lengths_A": [5.658, 5.658, 5.658], "face": "(100)", "cells_in_the_ending": 1, "outer_planes_before_relaxing": "Ge, Ge at 1.4 Å, Ge at 2.8 Å", "hse06_gap_eV": 0.67, "r2scan_rvv10_gap_without_spin_orbit_coupling_eV": 0.44, "spin_orbit_coupling_included": true, "bare_ionisation_energy_eV": 4.46, "bare_electron_affinity_eV": 3.79}, "film": {"formula": "TaO2", "space_group": "P4_2/mnm", "lattice_lengths_A": [4.948, 4.948, 2.853], "face": "(110)", "cells_in_the_ending": 1, "outer_planes_before_relaxing": "O, Ta₂O₂ at 1.5 Å", "on_the_relaxed_bare_face": "each element's outermost atom lies at a depth of 0.0 Å for O and 1.2 Å for Ta", "note": "The lattice lengths are the unstrained crystal's, and the bare levels the strained film's.", "bare_work_function_eV": 3.76}, "fit": "4 cells of TaO₂(110) on 5 of Ge(100), with [001] along [001], in 80.0 Å² and 186 atoms; the film is strained by +1.1% and −0.9% in the plane and +0.4% along its normal", "values": {"electron_barrier_eV": 0.89, "hole_barrier_eV": -0.22, "work_of_separation_J_per_m2": 1.24, "shortest_distance_across_A": 1.94, "interface_dipole_eV": -0.92}, "standard_errors": {"electron_barrier_eV": 0.22, "hole_barrier_eV": 0.22, "interface_dipole_eV": 0.22}, "definitions": {"electron_barrier_eV": "The substrate's conduction edge less the Fermi level.", "hole_barrier_eV": "The Fermi level less the substrate's valence edge.", "work_of_separation_J_per_m2": "The energy to part the interface into two relaxed slabs, with the film still strained.", "shortest_distance_across_A": "The shortest distance between an atom of the substrate and one of the film.", "interface_dipole_eV": "How far joining raises the film's levels against the substrate's, from where a common vacuum level puts them.", "standard_errors": "Rough allowances for tied endings, a field in a slab, charge in r²SCAN's bands or a semimetal's gap on the k-mesh. They aren't statistical, and leave out the method's own error."}, "search": ["the learned potential PET-MAD, with D3's dispersion, relaxed 32 placings, and has a work of separation of 1.29 J/m² for this one", "Ge ends, before relaxing and in one cell of its face, in Ge, Ge at 1.4 Å, Ge at 2.8 Å", "TaO₂ ends, before relaxing and in one cell of its face, in O, Ta₂O₂ at 1.5 Å", "the far face of Ge, away from the interface, is capped with hydrogen, which the count of atoms includes"], "other_endings": [], "bonding": "shortest distance across 1.94 Å (O–Ge, the film's atom first); contacts within 1.17 times their covalent radii and 0.7 Å of both atoms' shortest: O–Ge 2.5 per nm² at 1.94–2.03 Å, Ta–Ge 5.0 per nm² at 2.72–3.21 Å", "structure": {"cell_A": [[4.001, 4.001, 0.0], [-12.002, 8.002, 0.0], [0.0, 0.0, 50.4]], "symbols": "Ge Ge Ge Ge Ge Ge Ge Ge Ge Ge Ge Ge Ge Ge Ge Ge H H Ge Ge Ge Ge Ge Ge Ge Ge Ge Ge Ge Ge Ge Ge Ge Ge H H Ge Ge Ge Ge Ge Ge Ge Ge Ge Ge Ge Ge Ge Ge Ge Ge H H Ge Ge Ge Ge Ge Ge Ge Ge Ge Ge Ge Ge Ge Ge Ge Ge H H Ge Ge Ge Ge Ge Ge Ge Ge Ge Ge Ge Ge Ge Ge Ge Ge H H O Ta Ta O O O O Ta Ta O O O O Ta Ta O O O O Ta Ta O O O O Ta Ta O O O O Ta Ta O O O O Ta Ta O O O O Ta Ta O O O O Ta Ta O O O O Ta Ta O O O O Ta Ta O O O O Ta Ta O O O O Ta Ta O O O O Ta Ta O O O O Ta Ta O O O O Ta Ta O O O", "substrate_atoms": 90, "positions_from_the_learned_potential_A": [[-8.0, 10.01, 7.73], [-8.0, 8.01, 9.11], [-6.0, 8.01, 10.52], [-6.0, 10.01, 11.94], [-8.0, 10.0, 13.36], [-8.0, 12.0, 14.77], [-10.0, 8.0, 16.19], [-6.0, 10.0, 17.6], [-8.0, 10.0, 19.02], [-8.0, 8.0, 20.43], [-6.0, 8.0, 21.84], [-6.0, 10.0, 23.26], [-7.99, 9.98, 24.73], [-8.02, 7.88, 26.12], [-6.01, 7.87, 27.56], [-6.82, 9.97, 28.63], [-6.81, 10.02, 6.79], [-9.19, 10.01, 6.79], [-4.0, 6.01, 7.73], [-4.0, 4.01, 9.11], [-2.0, 4.01, 10.52], [-2.0, 6.01, 11.94], [-4.0, 6.0, 13.36], [-4.0, 8.0, 14.77], [-6.0, 4.0, 16.19], [-2.0, 6.0, 17.6], [-4.0, 6.0, 19.02], [-4.0, 4.0, 20.43], [-2.0, 4.0, 21.84], [-2.0, 6.0, 23.26], [-4.01, 6.0, 24.71], [-4.01, 3.93, 26.08], [-2.06, 4.04, 27.58], [-2.75, 6.1, 28.91], [-2.81, 6.02, 6.79], [-5.19, 6.01, 6.79], [-8.0, 6.01, 7.73], [-4.0, 8.01, 9.11], [-6.0, 4.01, 10.52], [-6.0, 6.01, 11.94], [-8.0, 6.0, 13.36], [-8.0, 8.0, 14.77], [-6.0, 8.0, 16.19], [-6.0, 6.0, 17.6], [-8.0, 6.0, 19.02], [-4.0, 8.0, 20.43], [-6.0, 4.0, 21.84], [-6.0, 6.0, 23.26], [-8.01, 5.98, 24.63], [-4.03, 8.06, 26.11], [-2.0, 7.99, 27.5], [-5.3, 5.87, 28.96], [-6.81, 6.02, 6.79], [-5.19, 10.01, 6.79], [0.01, 2.01, 7.73], [0.0, 0.01, 9.11], [-10.0, 8.01, 10.52], [2.0, 2.0, 11.94], [-0.0, 2.0, 13.36], [0.0, 4.0, 14.77], [2.0, 4.0, 16.19], [-10.0, 10.0, 17.6], [0.0, 2.0, 19.02], [0.0, 0.0, 20.43], [-10.0, 8.0, 21.84], [-10.0, 10.0, 23.26], [-0.0, 2.05, 24.68], [0.0, 0.06, 26.09], [-10.0, 8.06, 27.57], [-9.45, 10.09, 28.97], [1.19, 2.02, 6.79], [-1.19, 2.01, 6.79], [0.01, 6.01, 7.73], [0.0, 4.01, 9.11], [2.0, 4.01, 10.52], [-2.0, 2.0, 11.94], [0.0, 6.0, 13.36], [-4.0, 4.0, 14.77], [-2.0, 4.0, 16.19], [-2.0, 2.0, 17.6], [0.0, 6.0, 19.02], [0.0, 4.0, 20.43], [2.0, 4.0, 21.84], [-2.0, 2.0, 23.26], [0.01, 5.97, 24.65], [-0.04, 4.04, 26.14], [2.0, 4.02, 27.52], [-1.25, 2.0, 28.79], [-2.81, 2.02, 6.79], [-1.19, 6.01, 6.79], [1.82, 2.0, 43.61], [-7.68, 7.49, 42.03], [0.83, 0.98, 42.35], [-9.69, 7.5, 42.48], [-7.67, 5.47, 42.46], [1.82, 1.99, 40.85], [-7.69, 7.5, 40.19], [1.81, 2.0, 38.71], [-8.69, 6.5, 38.63], [-7.27, 5.08, 38.77], [-10.11, 7.92, 38.76], [-7.69, 7.5, 37.18], [1.81, 2.0, 36.69], [-7.63, 7.55, 35.15], [0.86, 1.04, 35.18], [-9.74, 7.56, 35.2], [-7.65, 5.46, 35.2], [1.81, 1.99, 33.64], [-7.75, 7.41, 33.14], [1.9, 2.07, 31.65], [-8.69, 6.44, 31.62], [-7.29, 4.98, 31.54], [-10.21, 7.98, 31.58], [-7.69, 7.55, 30.42], [-5.19, 5.0, 43.61], [-2.68, 2.49, 42.03], [-2.17, 7.99, 42.35], [-0.69, 6.5, 42.48], [1.34, 4.47, 42.46], [-5.18, 4.99, 40.85], [-2.69, 2.5, 40.19], [-5.19, 5.0, 38.71], [0.31, 5.5, 38.63], [1.73, 4.08, 38.77], [-1.11, 6.92, 38.76], [-2.69, 2.5, 37.18], [-5.19, 5.0, 36.69], [-2.74, 2.45, 35.17], [-2.27, 7.99, 35.14], [-0.78, 6.64, 35.17], [1.42, 4.41, 35.21], [-5.23, 5.05, 33.67], [-2.65, 2.46, 33.18], [-5.15, 5.07, 31.67], [0.31, 5.57, 31.64], [1.7, 4.12, 31.73], [-1.1, 7.03, 31.6], [-2.51, 2.39, 30.28], [3.82, 4.0, 43.61], [-5.68, 9.49, 42.03], [2.83, 2.99, 42.35], [-7.69, 9.5, 42.48], [-5.67, 7.47, 42.46], [3.82, 3.99, 40.85], [-5.69, 9.5, 40.19], [3.81, 4.0, 38.71], [-6.69, 8.5, 38.63], [-5.27, 7.09, 38.77], [-8.11, 9.92, 38.76], [-5.69, 9.5, 37.18], [3.81, 4.0, 36.69], [-5.75, 9.44, 35.16], [2.74, 2.93, 35.18], [-7.78, 9.61, 35.18], [-5.57, 7.38, 35.17], [3.78, 4.02, 33.72], [-5.62, 9.59, 33.19], [3.76, 3.94, 31.82], [-6.69, 8.49, 31.79], [-5.23, 7.17, 31.81], [-8.06, 9.91, 31.94], [-5.89, 9.61, 30.29], [-3.19, 7.0, 43.61], [-0.68, 4.49, 42.03], [-4.17, 5.99, 42.35], [-2.69, 4.5, 42.48], [-0.66, 2.47, 42.46], [-3.18, 6.99, 40.85], [-0.69, 4.5, 40.19], [-3.19, 7.0, 38.71], [-1.69, 3.5, 38.63], [-0.27, 2.08, 38.77], [-3.11, 4.92, 38.76], [-0.69, 4.5, 37.18], [-3.19, 7.0, 36.69], [-0.63, 4.56, 35.16], [-4.1, 6.01, 35.14], [-2.71, 4.54, 35.17], [-0.62, 2.46, 35.18], [-3.12, 6.94, 33.58], [-0.66, 4.53, 33.14], [-3.23, 6.9, 31.58], [-1.65, 3.48, 31.72], [-0.17, 2.02, 31.68], [-3.13, 4.79, 31.76], [-0.7, 4.52, 30.41]], "relaxed_positions_A": [[-8.0, 10.01, 7.73], [-8.0, 8.01, 9.11], [-6.0, 8.01, 10.52], [-6.0, 10.01, 11.94], [-8.0, 10.0, 13.36], [-8.0, 12.0, 14.77], [-10.0, 8.0, 16.19], [-6.0, 10.0, 17.6], [-8.0, 10.0, 19.02], [-8.0, 8.0, 20.43], [-6.0, 8.0, 21.84], [-6.0, 10.0, 23.26], [-7.99, 9.98, 24.73], [-8.02, 7.88, 26.1], [-6.01, 7.88, 27.53], [-6.88, 9.94, 28.58], [-6.81, 10.02, 6.79], [-9.19, 10.01, 6.79], [-4.0, 6.01, 7.73], [-4.0, 4.01, 9.11], [-2.0, 4.01, 10.52], [-2.0, 6.01, 11.94], [-4.0, 6.0, 13.36], [-4.0, 8.0, 14.77], [-6.0, 4.0, 16.19], [-2.0, 6.0, 17.6], [-4.0, 6.0, 19.02], [-4.0, 4.0, 20.43], [-2.0, 4.0, 21.84], [-2.0, 6.0, 23.26], [-3.99, 6.01, 24.72], [-3.97, 3.93, 26.08], [-2.03, 4.04, 27.58], [-2.74, 6.14, 28.83], [-2.81, 6.02, 6.79], [-5.19, 6.01, 6.79], [-8.0, 6.01, 7.73], [-4.0, 8.01, 9.11], [-6.0, 4.01, 10.52], [-6.0, 6.01, 11.94], [-8.0, 6.0, 13.36], [-8.0, 8.0, 14.77], [-6.0, 8.0, 16.19], [-6.0, 6.0, 17.6], [-8.0, 6.0, 19.02], [-4.0, 8.0, 20.43], [-6.0, 4.0, 21.84], [-6.0, 6.0, 23.26], [-8.02, 5.98, 24.61], [-4.0, 8.08, 26.11], [-1.96, 8.03, 27.49], [-5.27, 5.96, 28.95], [-6.81, 6.02, 6.79], [-5.19, 10.01, 6.79], [0.01, 2.01, 7.73], [0.0, 0.01, 9.11], [-10.0, 8.01, 10.52], [2.0, 2.0, 11.94], [0.0, 2.0, 13.36], [0.0, 4.0, 14.77], [2.0, 4.0, 16.19], [-10.0, 10.0, 17.6], [0.0, 2.0, 19.02], [0.0, 0.0, 20.43], [-10.0, 8.0, 21.84], [-10.0, 10.0, 23.26], [-0.01, 2.04, 24.66], [-0.01, 0.06, 26.08], [-10.01, 8.04, 27.56], [-9.43, 10.08, 28.92], [1.19, 2.02, 6.79], [-1.19, 2.01, 6.79], [0.01, 6.01, 7.73], [0.0, 4.01, 9.11], [2.0, 4.01, 10.52], [-2.0, 2.0, 11.94], [0.0, 6.0, 13.36], [-4.0, 4.0, 14.77], [-2.0, 4.0, 16.19], [-2.0, 2.0, 17.6], [0.0, 6.0, 19.02], [0.0, 4.0, 20.43], [2.0, 4.0, 21.84], [-2.0, 2.0, 23.26], [0.01, 5.98, 24.64], [-0.06, 4.03, 26.1], [1.96, 4.0, 27.48], [-1.32, 1.92, 28.81], [-2.81, 2.02, 6.79], [-1.19, 6.01, 6.79], [1.64, 2.09, 43.5], [-7.85, 7.58, 41.92], [0.65, 1.08, 42.24], [-9.87, 7.6, 42.37], [-7.84, 5.57, 42.35], [1.65, 2.08, 40.75], [-7.86, 7.6, 40.08], [1.64, 2.1, 38.6], [-8.86, 6.59, 38.52], [-7.44, 5.18, 38.66], [-10.28, 8.01, 38.65], [-7.86, 7.59, 37.07], [1.64, 2.09, 36.58], [-7.79, 7.67, 35.02], [0.7, 1.13, 35.07], [-9.94, 7.65, 35.09], [-7.81, 5.56, 35.09], [1.72, 2.0, 33.52], [-8.05, 7.41, 33.04], [1.74, 2.17, 31.5], [-8.84, 6.54, 31.38], [-7.47, 5.05, 31.36], [-10.36, 8.04, 31.4], [-7.8, 7.71, 30.4], [-5.36, 5.09, 43.5], [-2.85, 2.58, 41.92], [-2.35, 8.08, 42.24], [-0.86, 6.6, 42.37], [1.16, 4.57, 42.35], [-5.35, 5.08, 40.75], [-2.86, 2.6, 40.08], [-5.36, 5.1, 38.6], [0.14, 5.59, 38.52], [1.56, 4.18, 38.66], [-1.28, 7.01, 38.65], [-2.86, 2.59, 37.07], [-5.36, 5.09, 36.58], [-2.91, 2.55, 35.06], [-2.48, 8.1, 35.04], [-0.94, 6.76, 35.08], [1.27, 4.51, 35.1], [-5.44, 5.19, 33.6], [-2.79, 2.59, 33.08], [-5.36, 5.11, 31.63], [0.12, 5.66, 31.59], [1.55, 4.19, 31.64], [-1.28, 7.07, 31.55], [-2.65, 2.43, 30.24], [3.64, 4.09, 43.5], [-5.85, 9.58, 41.92], [2.65, 3.08, 42.24], [-7.87, 9.6, 42.37], [-5.84, 7.57, 42.35], [3.65, 4.08, 40.75], [-5.86, 9.6, 40.08], [3.64, 4.1, 38.6], [-6.86, 8.59, 38.52], [-5.44, 7.18, 38.66], [-8.28, 10.01, 38.65], [-5.86, 9.59, 37.07], [3.64, 4.09, 36.58], [-5.93, 9.52, 35.0], [2.58, 3.02, 35.06], [-7.95, 9.74, 35.19], [-5.75, 7.45, 35.15], [3.58, 4.13, 33.61], [-5.71, 9.74, 33.03], [3.63, 4.05, 31.69], [-6.9, 8.56, 31.99], [-5.45, 7.27, 31.83], [-8.21, 10.04, 31.95], [-6.08, 9.58, 30.32], [-3.36, 7.09, 43.5], [-0.85, 4.58, 41.92], [-4.35, 6.08, 42.24], [-2.86, 4.6, 42.37], [-0.84, 2.57, 42.35], [-3.35, 7.08, 40.75], [-0.86, 4.6, 40.08], [-3.36, 7.1, 38.6], [-1.86, 3.59, 38.52], [-0.44, 2.18, 38.66], [-3.28, 5.01, 38.65], [-0.86, 4.59, 37.07], [-3.36, 7.09, 36.58], [-0.78, 4.68, 35.08], [-4.26, 6.11, 35.04], [-2.9, 4.64, 35.09], [-0.78, 2.56, 35.06], [-3.26, 7.0, 33.46], [-0.89, 4.67, 33.08], [-3.47, 6.93, 31.43], [-1.76, 3.57, 31.63], [-0.33, 2.17, 31.71], [-3.33, 4.87, 31.63], [-0.87, 4.65, 30.29]], "largest_force_eV_per_A": 0.071}, "notes_on_the_results": {"warnings": ["The Fermi level has reached r²SCAN's own valence band, whose carriers hold it back, so the barriers are less sure. The edges are read just behind the relaxed atoms.", "A negative barrier's size isn't reliable, since the edges were corrected after the charge had settled, and the k-mesh misses the band's extremum. It means that there is little or no barrier, and that the other is about the gap."]}, "run_times": ["structure search with the learned potential PET-MAD and D3 (186 atoms): 348 s on 16 vCPUs (AMD EPYC).", "r²SCAN+rVV10 potentials and edges of a bulk crystal in our DFT code (2 atoms): 3 s on 16 vCPUs (AMD EPYC).", "HSE06 band edges of a bulk crystal in our DFT code (2 atoms): 4 s on 16 vCPUs (AMD EPYC).", "r²SCAN+rVV10 relaxation of a slab in our DFT code, 4 runs (90 to 186 atoms): 128 to 3,110 s each on 16 vCPUs (AMD EPYC, Intel Xeon).", "r²SCAN+rVV10 single point of a slab in our DFT code (186 atoms): 188 s on 60 vCPUs (Intel Xeon).", "r²SCAN+rVV10 single point of a slab in our DFT code, 2 runs (90 to 96 atoms): 54 to 102 s each on 16 vCPUs (AMD EPYC)."]}